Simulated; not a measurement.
{"series": "Diffusion of In in place of Al, with one Al vacancy, along grain boundaries of CoAl (CsCl type)", "what_changes": "the boundary", "about": "These values are gathered from the members' own records, and the series may have further members that aren't given here. A pair of members is compared in the methods that have both. The methods disagree on it if two put it in opposite orders, each by more than any stated margin, and it's otherwise too close to tell if one is within that margin. Signs are counted likewise. A percentage is null where the mean size is within the margin. Agreement between methods doesn't show that they're right.", "quantities": [{"quantity": "migration barrier in the easiest direction, in eV", "methods_and_checks": ["Each migration barrier counts from the lowest state in its own cell, so a boundary that binds the mover can have a higher one than the crystal and still carry more. A migration barrier leaves out the cost of forming the defect. Antisites weren't sought beside a guest, while one of the host's own defects stands for any small group that was found with that atom less or more. Too few measurements could be compared to pass or fail our migration barriers in conducting compounds. The mean error of r²SCAN was 1.56 eV for 3 loosely measured activation energies of guests in films of TiN (205% of their size, with all of ours too high). Such measurements disagree widely, and a film may have open gaps between its grains."], "members": [{"member": "Σ3 (112)[1-10] symmetric tilt boundary"}, {"member": "Σ5 (310)[001] symmetric tilt boundary"}]}, {"quantity": "segregation energy of the lowest state, in eV (negative where it's bound)"}, {"quantity": "migration barrier in the easiest direction less the perfect crystal's, in eV"}, {"quantity": "activation energy of that mover's dilute flux in the easiest direction less the perfect crystal's, in eV (with the segregation energy counted)", "methods_and_checks": ["Each migration barrier counts from the lowest state in its own cell, so a boundary that binds the mover can have a higher one than the crystal and still carry more. A migration barrier leaves out the cost of forming the defect. Antisites weren't sought beside a guest, while one of the host's own defects stands for any small group that was found with that atom less or more. Too few measurements could be compared to pass or fail our migration barriers in conducting compounds. The mean error of r²SCAN was 1.56 eV for 3 loosely measured activation energies of guests in films of TiN (205% of their size, with all of ours too high). Such measurements disagree widely, and a film may have open gaps between its grains. "], "members": [{"member": "Σ3 (112)[1-10] symmetric tilt boundary"}, {"member": "Σ5 (310)[001] symmetric tilt boundary"}]}]}